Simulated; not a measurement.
{"formula": "CrSnS3", "space_group": "R-3", "property": "Bader charges", "method": {"name": "r²SCAN+rVV10, with Bader's analysis of the density", "program": "our DFT code", "known_error": "In our tests on over 100 crystals, our DFT code's and VASP's mean charges of an element differed by 0.01 e in the median, and by about 0.3 e at most, in perchlorates, where our DFT code's match a calculation with all the electrons."}, "notes": ["Sites are numbered by element in the order of the structure's list, and are given only where an element's atoms differ by 0.05 e or more.", "A Bader charge is not an oxidation state: in a salt it's usually smaller, and in an alloy it also counts how the atoms share the space.", "Our own script averages the atoms' charges, and gives any maximum of the density on a bond between two like atoms of a non-metal or metalloid to those atoms.", "The values leave out spin–orbit coupling.", "The remaining notes are on the crystal's structure and ground state.", "Without a U, the gap in r²SCAN+rVV10 of a compound with moments on an open d shell can be several times too narrow.", "r²SCAN+rVV10 can choose the wrong magnetic order, or give one to a crystal that really has none."], "caution": "The crystal's structure or ground state is in some doubt; see the notes after the results.", "values": {"mean_charges_e": {"Cr": 1.41, "Sn": 1.35, "S": -0.92}, "charges_of_unlike_sites_e": {"Sn1": 1.62, "Sn2": 1.09, "S1": -1.02, "S2": -0.82}, "mean_basin_volumes_Å3": {"Cr": 9.7, "Sn": 19.4, "S": 25.2}}, "structure": {"cell": {"a": 6.187, "c": 37.921}, "sites": [["Cr", "6c", 0, 0, 0.0899], ["Cr", "6c", 0, 0, 0.424], ["Sn", "6c", 0, 0, 0.2319], ["Sn", "6c", 0, 0, 0.3219], ["S", "18f", 0, 0.3405, 0.7215], ["S", "18f", 0.0016, 0.6339, 0.7933]], "relaxed_in": "r²SCAN+rVV10", "starting_structure": "a guess, made by putting other elements into a structure that a learned potential had relaxed, and scaling its cell"}, "ground_state": {"method": "r²SCAN+rVV10", "program": "our DFT code", "energy_above_hull_meV_per_atom": 65, "magnetic_order": "antiferromagnetic", "kind_of_order_is_decided_in_this_method": false}, "notes_on_the_results": {"notes": ["The remaining notes are on the crystal's structure and ground state.", "The crystal's relaxation began in space group R-3 with 10 atoms in the primitive cell, and didn't keep that symmetry.", "The magnetic order is undecided, since the lowest states are too close to rank with confidence.", "The pattern of the opposed spins is in doubt, since the order that was lowest in rougher runs seems to lack a change of structure by which the ground state gained."]}, "run_times": {"this_property": ["Our DFT code, r²SCAN+rVV10 single point with Bader charges (40 atoms, 64 k-points, spin-polarised): 92 s on 16 vCPUs (AMD EPYC)."]}}